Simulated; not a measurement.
{"series": "Thermal ALD from Mo(PhEt)2 and CH3OH", "what_changes": "the film or its face", "about": "These values are gathered from the members' own records, and the series may have further members that aren't given here. A pair of members is compared in the methods that have both. The methods disagree on it if two put it in opposite orders, each by more than any stated margin, and it's otherwise too close to tell if one is within that margin. Signs are counted likewise. A percentage is null where the mean size is within the margin. Agreement between methods doesn't show that they're right.", "quantities": [{"quantity": "the lowest temperature at which the precursor by itself goes on depositing its metal, or a carbide, nitride, oxide or phosphide of it, in K", "methods_and_checks": ["Our own mean-field simulations of thermal ALD on one face of the film, every 25 °C from 50 to 650 °C, with rate constants from plane-wave DFT: rev-vdW-DF2's structures and vibrations, and each functional's single points. Doses are 10 Pa of the precursor for 2 s and 100 Pa of each co-reactant for 10 s. optB88-vdW is close kin to rev-vdW-DF2, and RPBE has no dispersion, which can give a molecule a false barrier to landing. The model has only the film's own surface and buries free carbon only where a quantity says so, so it can miss the decomposition that ends a real window. It assumes that by-products never return, so that an uphill cycle can run, that a dose of Si or B limits itself, and that just one layer of a compound film can react in a cycle, and mixes freely. It also assumes that H and a co-reactant's own species don't crowd the precursor's, though in DFT's layers they do. Many windows rest on that, so a note gives rev-vdW-DF2's value with shared crowding where it differs. Each cycle has its own list of steps, whose choice can change a carbon-bearing precursor's growth hundreds of times, and decide whether there is any. A full layer can jam, since a step's products need their whole size in it, which can give a false lack of growth. Growth can be very sensitive to those sizes: making one residue 7% smaller cut one cycle's a hundredfold, and giving fragments that differ only in H their own sizes, in place of one, moved some onsets by over 200 K, in several functionals alike. Growth counts as the film's where it's near its composition, the precursor doesn't go on depositing with its residues, and no one foreign solid stays favoured, with over one atom a nm² of its foreign elements on the face, through all the doses (in unlimited growth, the precursor's) of the last cycle, or of most of the last ones where they swing. One usually is after some dose, so a real film may be impure. Growth doesn't count as self-limited where a longer dose of the precursor, or of a co-reactant with Al or Zn, was found to raise the deposit steeply, to several layers. All four functionals put every checked deposition from a halide, a carbonyl or RuO4 too far uphill, by about half of its enthalpy's mean size, so a lack of growth, or etching, may be false even where they agree. This model missed our pass mark against published processes (70% of each outcome right, and temperatures within 50 K, better than guessing their median and 75% in order). So did an earlier version, whose cases guided its changes. It ran at its own doses, on flat faces, and is fitted to no case, but wasn't built blind to any. Growth counted, self-limited or not, at any temperature that the paper tried, unless one foreign solid stayed favoured. The figures are rev-vdW-DF2's. Its new cases are too few for a pass. Of 6 processes that grew the metal, it grew it in 3, but all of those are just old cases with one more dose. In 6 that grew an oxide or a nitride, it grew no metal, but nothing else either. For 7 precursors, its temperatures of decomposition were a mean 219 K from the published ones (42% of the absolute temperature; +162 K with its sign), or 120 K (23%; +40 K) if their carbon can become graphite, against 85 K for guessing their median. Many of the published ones are only upper bounds, and one is disputed. On the old cases, which are no test of the changes, it grew the metal in 19 of the 24 that did (RPBE in 4, and rev-vdW-DF2 in 2 if every adsorbate crowds every other), and wrongly in 3 of the 11 that didn't. It was off by 78 K (16%; +58 K) in 18 lowest reported temperatures of growth, against 47 K for guessing, and by 267 K (50%; +255 K) in 8 of decomposition, or 126 K (24%; +37 K) with graphite, against 86 K. Temperatures outside 50 to 650 °C count as those ends, and without graphite 9 of the 15 precursors didn't decompose below 650 °C. Most of the processes that grew the metal burn the ligands of Ru, Rh or Ir, and none confirms the model's growth from a chloride, or of a silicide or an aluminide. The model also missed our pass mark on published processes for Co, Cu, Ni, Pt, W and four nitrides, with no silicide or aluminide among them. They were listed beforehand, but the model was then changed after runs on closely related cycles, and a few weren't calculated. In rev-vdW-DF2 it grew the metal in 13 of 15 that did (7 if every adsorbate crowds every other, and 4 in RPBE), though two of those were only a Cu precursor's own decomposition. The count stayed at 13 until more of nitrogen's steps were added, which made it 14, but that came after these results had been seen, so the gain is no test. It grew the metal in just 2 of 12 more that had been set aside as poorer tests. It grew a conducting nitride in 2 of 10 that did, and only from 450 °C. Of 28 that gave an oxide, another nitride or nothing, it wrongly grew the conductor in 11 (4 with that crowding), and nothing in 14. With O₂ or O₃ as the only co-reactant, all 12 processes of Co, Cu, Ni and W really gave oxides, but it gave the metal in 7. It was off by a mean 122 K (23% of the absolute temperature; +89 K with its sign) in 11 lowest reported temperatures of growth, most of all on the nitrides, against 79 K for guessing their median. In 11 temperatures of decomposition, many only bounds and none on Cu or Ni, it was off by 264 K (51%; +264 K), or 135 K (26%; +84 K) with graphite, against 66 K. Those figures count as 650 °C the 2 that didn't grow below that, and the 7 that didn't decompose (1 with graphite)."], "members": [{"member": "Mo(110)", "note": "No temperature can be given in r²SCAN+rVV10 and RPBE. With shared crowding, 873 K. The precursor's carbon has no sink in the model's main runs, so any that stays shuts the face, and limits the growth by assumption. A lack of deposition by the precursor alone, or a window's upper end, is therefore no sign that it's stable. In the other limit, if its carbon can also become graphite with no barrier, which may be too easy, the precursor alone first goes on depositing at 200 °C in rev-vdW-DF2. Only bare C atoms and chains become graphite, so any other fragments can jam the face, and delay that by over 100 K. Near or below the simulated amounts of C*, DFT's layers rebuild the face or react, so their saturation is unsure, and a real face may go on reacting.", "rev-vdW-DF2": 923.0, "optB88-vdW": 898.0}, {"member": "Mo(111)", "note": "No temperature can be given in RPBE. Perhaps lower in rev-vdW-DF2 and r²SCAN+rVV10. As the precursor lands, a ligand already lets go of much of its hold on the metal, so its binding includes that, and its first barriers aren't those of the whole molecule. Whether a search finds such a form is partly chance, and can make similar precursors' binding differ by over 2 eV. The precursor's carbon has no sink in the model's main runs, so any that stays shuts the face, and limits the growth by assumption. A lack of deposition by the precursor alone, or a window's upper end, is therefore no sign that it's stable. In the other limit, if its carbon can also become graphite with no barrier, which may be too easy, the precursor alone first goes on depositing at 50 °C in rev-vdW-DF2. Only bare C atoms and chains become graphite, so any other fragments can jam the face, and delay that by over 100 K."}, {"member": "Mo(321)", "note": "No temperature can be given in rev-vdW-DF2 and r²SCAN+rVV10. Perhaps lower in RPBE. In the model all sites are alike, and each fragment and top has the best place that was found, so on this face every site can act as the step's edge, and the terraces have no paths of their own. As the precursor lands, a ligand already lets go of much of its hold on the metal, so its binding includes that, and its first barriers aren't those of the whole molecule. Whether a search finds such a form is partly chance, and can make similar precursors' binding differ by over 2 eV. The precursor's carbon has no sink in the model's main runs, so any that stays shuts the face, and limits the growth by assumption. A lack of deposition by the precursor alone, or a window's upper end, is therefore no sign that it's stable. Only bare C atoms and chains become graphite, so any other fragments can jam the face, and delay that by over 100 K. Near or below the simulated amounts of C*, DFT's layers rebuild the face or react, so their saturation is unsure, and a real face may go on reacting."}]}, {"quantity": "the lowest temperature at which one dose of the precursor by itself leaves a C atom a nm² in broken ligands, in K", "methods_and_checks": ["Our own mean-field simulations of thermal ALD on one face of the film, every 25 °C from 50 to 650 °C, with rate constants from plane-wave DFT: rev-vdW-DF2's structures and vibrations, and each functional's single points. Doses are 10 Pa of the precursor for 2 s and 100 Pa of each co-reactant for 10 s. optB88-vdW is close kin to rev-vdW-DF2, and RPBE has no dispersion, which can give a molecule a false barrier to landing. The model has only the film's own surface and buries free carbon only where a quantity says so, so it can miss the decomposition that ends a real window. It assumes that by-products never return, so that an uphill cycle can run, that a dose of Si or B limits itself, and that just one layer of a compound film can react in a cycle, and mixes freely. It also assumes that H and a co-reactant's own species don't crowd the precursor's, though in DFT's layers they do. Many windows rest on that, so a note gives rev-vdW-DF2's value with shared crowding where it differs. Each cycle has its own list of steps, whose choice can change a carbon-bearing precursor's growth hundreds of times, and decide whether there is any. A full layer can jam, since a step's products need their whole size in it, which can give a false lack of growth. Growth can be very sensitive to those sizes: making one residue 7% smaller cut one cycle's a hundredfold, and giving fragments that differ only in H their own sizes, in place of one, moved some onsets by over 200 K, in several functionals alike. Growth counts as the film's where it's near its composition, the precursor doesn't go on depositing with its residues, and no one foreign solid stays favoured, with over one atom a nm² of its foreign elements on the face, through all the doses (in unlimited growth, the precursor's) of the last cycle, or of most of the last ones where they swing. One usually is after some dose, so a real film may be impure. Growth doesn't count as self-limited where a longer dose of the precursor, or of a co-reactant with Al or Zn, was found to raise the deposit steeply, to several layers. All four functionals put every checked deposition from a halide, a carbonyl or RuO4 too far uphill, by about half of its enthalpy's mean size, so a lack of growth, or etching, may be false even where they agree. This model missed our pass mark against published processes (70% of each outcome right, and temperatures within 50 K, better than guessing their median and 75% in order). So did an earlier version, whose cases guided its changes. It ran at its own doses, on flat faces, and is fitted to no case, but wasn't built blind to any. Growth counted, self-limited or not, at any temperature that the paper tried, unless one foreign solid stayed favoured. The figures are rev-vdW-DF2's. Its new cases are too few for a pass. Of 6 processes that grew the metal, it grew it in 3, but all of those are just old cases with one more dose. In 6 that grew an oxide or a nitride, it grew no metal, but nothing else either. For 7 precursors, its temperatures of decomposition were a mean 219 K from the published ones (42% of the absolute temperature; +162 K with its sign), or 120 K (23%; +40 K) if their carbon can become graphite, against 85 K for guessing their median. Many of the published ones are only upper bounds, and one is disputed. On the old cases, which are no test of the changes, it grew the metal in 19 of the 24 that did (RPBE in 4, and rev-vdW-DF2 in 2 if every adsorbate crowds every other), and wrongly in 3 of the 11 that didn't. It was off by 78 K (16%; +58 K) in 18 lowest reported temperatures of growth, against 47 K for guessing, and by 267 K (50%; +255 K) in 8 of decomposition, or 126 K (24%; +37 K) with graphite, against 86 K. Temperatures outside 50 to 650 °C count as those ends, and without graphite 9 of the 15 precursors didn't decompose below 650 °C. Most of the processes that grew the metal burn the ligands of Ru, Rh or Ir, and none confirms the model's growth from a chloride, or of a silicide or an aluminide. The model also missed our pass mark on published processes for Co, Cu, Ni, Pt, W and four nitrides, with no silicide or aluminide among them. They were listed beforehand, but the model was then changed after runs on closely related cycles, and a few weren't calculated. In rev-vdW-DF2 it grew the metal in 13 of 15 that did (7 if every adsorbate crowds every other, and 4 in RPBE), though two of those were only a Cu precursor's own decomposition. The count stayed at 13 until more of nitrogen's steps were added, which made it 14, but that came after these results had been seen, so the gain is no test. It grew the metal in just 2 of 12 more that had been set aside as poorer tests. It grew a conducting nitride in 2 of 10 that did, and only from 450 °C. Of 28 that gave an oxide, another nitride or nothing, it wrongly grew the conductor in 11 (4 with that crowding), and nothing in 14. With O₂ or O₃ as the only co-reactant, all 12 processes of Co, Cu, Ni and W really gave oxides, but it gave the metal in 7. It was off by a mean 122 K (23% of the absolute temperature; +89 K with its sign) in 11 lowest reported temperatures of growth, most of all on the nitrides, against 79 K for guessing their median. In 11 temperatures of decomposition, many only bounds and none on Cu or Ni, it was off by 264 K (51%; +264 K), or 135 K (26%; +84 K) with graphite, against 66 K. Those figures count as 650 °C the 2 that didn't grow below that, and the 7 that didn't decompose (1 with graphite)."], "members": [{"member": "Mo(110)", "note": "None up to 923 K in RPBE. Perhaps lower in rev-vdW-DF2, r²SCAN+rVV10 and optB88-vdW. The precursor's carbon has no sink in the model's main runs, so any that stays shuts the face, and limits the growth by assumption. A lack of deposition by the precursor alone, or a window's upper end, is therefore no sign that it's stable. In the other limit, if its carbon can also become graphite with no barrier, which may be too easy, the precursor alone first goes on depositing at 200 °C in rev-vdW-DF2. Only bare C atoms and chains become graphite, so any other fragments can jam the face, and delay that by over 100 K. Near or below the simulated amounts of C*, DFT's layers rebuild the face or react, so their saturation is unsure, and a real face may go on reacting."}, {"member": "Mo(111)", "note": "None up to 923 K in RPBE. Perhaps lower in rev-vdW-DF2, r²SCAN+rVV10 and optB88-vdW. As the precursor lands, a ligand already lets go of much of its hold on the metal, so its binding includes that, and its first barriers aren't those of the whole molecule. Whether a search finds such a form is partly chance, and can make similar precursors' binding differ by over 2 eV. The precursor's carbon has no sink in the model's main runs, so any that stays shuts the face, and limits the growth by assumption. A lack of deposition by the precursor alone, or a window's upper end, is therefore no sign that it's stable. In the other limit, if its carbon can also become graphite with no barrier, which may be too easy, the precursor alone first goes on depositing at 50 °C in rev-vdW-DF2. Only bare C atoms and chains become graphite, so any other fragments can jam the face, and delay that by over 100 K."}, {"member": "Mo(321)", "note": "Perhaps lower in RPBE. In the model all sites are alike, and each fragment and top has the best place that was found, so on this face every site can act as the step's edge, and the terraces have no paths of their own. As the precursor lands, a ligand already lets go of much of its hold on the metal, so its binding includes that, and its first barriers aren't those of the whole molecule. Whether a search finds such a form is partly chance, and can make similar precursors' binding differ by over 2 eV. The precursor's carbon has no sink in the model's main runs, so any that stays shuts the face, and limits the growth by assumption. A lack of deposition by the precursor alone, or a window's upper end, is therefore no sign that it's stable. Only bare C atoms and chains become graphite, so any other fragments can jam the face, and delay that by over 100 K. Near or below the simulated amounts of C*, DFT's layers rebuild the face or react, so their saturation is unsure, and a real face may go on reacting."}]}, {"quantity": "the lowest temperature at which the precursor by itself goes on depositing if its carbon can also become graphite with no barrier, in K", "methods_and_checks": ["Our own mean-field simulations of thermal ALD on one face of the film, every 25 °C from 50 to 650 °C, with rate constants from plane-wave DFT: rev-vdW-DF2's structures and vibrations, and each functional's single points. Doses are 10 Pa of the precursor for 2 s and 100 Pa of each co-reactant for 10 s. optB88-vdW is close kin to rev-vdW-DF2, and RPBE has no dispersion, which can give a molecule a false barrier to landing. The model has only the film's own surface and buries free carbon only where a quantity says so, so it can miss the decomposition that ends a real window. It assumes that by-products never return, so that an uphill cycle can run, that a dose of Si or B limits itself, and that just one layer of a compound film can react in a cycle, and mixes freely. It also assumes that H and a co-reactant's own species don't crowd the precursor's, though in DFT's layers they do. Many windows rest on that, so a note gives rev-vdW-DF2's value with shared crowding where it differs. Each cycle has its own list of steps, whose choice can change a carbon-bearing precursor's growth hundreds of times, and decide whether there is any. A full layer can jam, since a step's products need their whole size in it, which can give a false lack of growth. Growth can be very sensitive to those sizes: making one residue 7% smaller cut one cycle's a hundredfold, and giving fragments that differ only in H their own sizes, in place of one, moved some onsets by over 200 K, in several functionals alike. Growth counts as the film's where it's near its composition, the precursor doesn't go on depositing with its residues, and no one foreign solid stays favoured, with over one atom a nm² of its foreign elements on the face, through all the doses (in unlimited growth, the precursor's) of the last cycle, or of most of the last ones where they swing. One usually is after some dose, so a real film may be impure. Growth doesn't count as self-limited where a longer dose of the precursor, or of a co-reactant with Al or Zn, was found to raise the deposit steeply, to several layers. All four functionals put every checked deposition from a halide, a carbonyl or RuO4 too far uphill, by about half of its enthalpy's mean size, so a lack of growth, or etching, may be false even where they agree. This model missed our pass mark against published processes (70% of each outcome right, and temperatures within 50 K, better than guessing their median and 75% in order). So did an earlier version, whose cases guided its changes. It ran at its own doses, on flat faces, and is fitted to no case, but wasn't built blind to any. Growth counted, self-limited or not, at any temperature that the paper tried, unless one foreign solid stayed favoured. The figures are rev-vdW-DF2's. Its new cases are too few for a pass. Of 6 processes that grew the metal, it grew it in 3, but all of those are just old cases with one more dose. In 6 that grew an oxide or a nitride, it grew no metal, but nothing else either. For 7 precursors, its temperatures of decomposition were a mean 219 K from the published ones (42% of the absolute temperature; +162 K with its sign), or 120 K (23%; +40 K) if their carbon can become graphite, against 85 K for guessing their median. Many of the published ones are only upper bounds, and one is disputed. On the old cases, which are no test of the changes, it grew the metal in 19 of the 24 that did (RPBE in 4, and rev-vdW-DF2 in 2 if every adsorbate crowds every other), and wrongly in 3 of the 11 that didn't. It was off by 78 K (16%; +58 K) in 18 lowest reported temperatures of growth, against 47 K for guessing, and by 267 K (50%; +255 K) in 8 of decomposition, or 126 K (24%; +37 K) with graphite, against 86 K. Temperatures outside 50 to 650 °C count as those ends, and without graphite 9 of the 15 precursors didn't decompose below 650 °C. Most of the processes that grew the metal burn the ligands of Ru, Rh or Ir, and none confirms the model's growth from a chloride, or of a silicide or an aluminide. The model also missed our pass mark on published processes for Co, Cu, Ni, Pt, W and four nitrides, with no silicide or aluminide among them. They were listed beforehand, but the model was then changed after runs on closely related cycles, and a few weren't calculated. In rev-vdW-DF2 it grew the metal in 13 of 15 that did (7 if every adsorbate crowds every other, and 4 in RPBE), though two of those were only a Cu precursor's own decomposition. The count stayed at 13 until more of nitrogen's steps were added, which made it 14, but that came after these results had been seen, so the gain is no test. It grew the metal in just 2 of 12 more that had been set aside as poorer tests. It grew a conducting nitride in 2 of 10 that did, and only from 450 °C. Of 28 that gave an oxide, another nitride or nothing, it wrongly grew the conductor in 11 (4 with that crowding), and nothing in 14. With O₂ or O₃ as the only co-reactant, all 12 processes of Co, Cu, Ni and W really gave oxides, but it gave the metal in 7. It was off by a mean 122 K (23% of the absolute temperature; +89 K with its sign) in 11 lowest reported temperatures of growth, most of all on the nitrides, against 79 K for guessing their median. In 11 temperatures of decomposition, many only bounds and none on Cu or Ni, it was off by 264 K (51%; +264 K), or 135 K (26%; +84 K) with graphite, against 66 K. Those figures count as 650 °C the 2 that didn't grow below that, and the 7 that didn't decompose (1 with graphite)."], "members": [{"member": "Mo(110)", "note": "No temperature can be given in RPBE. The precursor's carbon has no sink in the model's main runs, so any that stays shuts the face, and limits the growth by assumption. A lack of deposition by the precursor alone, or a window's upper end, is therefore no sign that it's stable. In the other limit, if its carbon can also become graphite with no barrier, which may be too easy, the precursor alone first goes on depositing at 200 °C in rev-vdW-DF2. Only bare C atoms and chains become graphite, so any other fragments can jam the face, and delay that by over 100 K. Near or below the simulated amounts of C*, DFT's layers rebuild the face or react, so their saturation is unsure, and a real face may go on reacting.", "r²SCAN+rVV10": 523.0}, {"member": "Mo(111)", "note": "No temperature can be given in RPBE. Perhaps lower in rev-vdW-DF2 and r²SCAN+rVV10. As the precursor lands, a ligand already lets go of much of its hold on the metal, so its binding includes that, and its first barriers aren't those of the whole molecule. Whether a search finds such a form is partly chance, and can make similar precursors' binding differ by over 2 eV. The precursor's carbon has no sink in the model's main runs, so any that stays shuts the face, and limits the growth by assumption. A lack of deposition by the precursor alone, or a window's upper end, is therefore no sign that it's stable. In the other limit, if its carbon can also become graphite with no barrier, which may be too easy, the precursor alone first goes on depositing at 50 °C in rev-vdW-DF2. Only bare C atoms and chains become graphite, so any other fragments can jam the face, and delay that by over 100 K."}, {"member": "Mo(321)", "note": "Perhaps lower in RPBE. In the model all sites are alike, and each fragment and top has the best place that was found, so on this face every site can act as the step's edge, and the terraces have no paths of their own. As the precursor lands, a ligand already lets go of much of its hold on the metal, so its binding includes that, and its first barriers aren't those of the whole molecule. Whether a search finds such a form is partly chance, and can make similar precursors' binding differ by over 2 eV. The precursor's carbon has no sink in the model's main runs, so any that stays shuts the face, and limits the growth by assumption. A lack of deposition by the precursor alone, or a window's upper end, is therefore no sign that it's stable. Only bare C atoms and chains become graphite, so any other fragments can jam the face, and delay that by over 100 K. Near or below the simulated amounts of C*, DFT's layers rebuild the face or react, so their saturation is unsure, and a real face may go on reacting."}]}, {"quantity": "the width of the film's window of self-limited growth up to 400 °C, in K (25 for each temperature in it)", "methods_and_checks": ["Our own mean-field simulations of thermal ALD on one face of the film, every 25 °C from 50 to 650 °C, with rate constants from plane-wave DFT: rev-vdW-DF2's structures and vibrations, and each functional's single points. Doses are 10 Pa of the precursor for 2 s and 100 Pa of each co-reactant for 10 s. optB88-vdW is close kin to rev-vdW-DF2, and RPBE has no dispersion, which can give a molecule a false barrier to landing. The model has only the film's own surface and buries free carbon only where a quantity says so, so it can miss the decomposition that ends a real window. It assumes that by-products never return, so that an uphill cycle can run, that a dose of Si or B limits itself, and that just one layer of a compound film can react in a cycle, and mixes freely. It also assumes that H and a co-reactant's own species don't crowd the precursor's, though in DFT's layers they do. Many windows rest on that, so a note gives rev-vdW-DF2's value with shared crowding where it differs. Each cycle has its own list of steps, whose choice can change a carbon-bearing precursor's growth hundreds of times, and decide whether there is any. A full layer can jam, since a step's products need their whole size in it, which can give a false lack of growth. Growth can be very sensitive to those sizes: making one residue 7% smaller cut one cycle's a hundredfold, and giving fragments that differ only in H their own sizes, in place of one, moved some onsets by over 200 K, in several functionals alike. Growth counts as the film's where it's near its composition, the precursor doesn't go on depositing with its residues, and no one foreign solid stays favoured, with over one atom a nm² of its foreign elements on the face, through all the doses (in unlimited growth, the precursor's) of the last cycle, or of most of the last ones where they swing. One usually is after some dose, so a real film may be impure. Growth doesn't count as self-limited where a longer dose of the precursor, or of a co-reactant with Al or Zn, was found to raise the deposit steeply, to several layers. All four functionals put every checked deposition from a halide, a carbonyl or RuO4 too far uphill, by about half of its enthalpy's mean size, so a lack of growth, or etching, may be false even where they agree. This model missed our pass mark against published processes (70% of each outcome right, and temperatures within 50 K, better than guessing their median and 75% in order). So did an earlier version, whose cases guided its changes. It ran at its own doses, on flat faces, and is fitted to no case, but wasn't built blind to any. Growth counted, self-limited or not, at any temperature that the paper tried, unless one foreign solid stayed favoured. The figures are rev-vdW-DF2's. Its new cases are too few for a pass. Of 6 processes that grew the metal, it grew it in 3, but all of those are just old cases with one more dose. In 6 that grew an oxide or a nitride, it grew no metal, but nothing else either. For 7 precursors, its temperatures of decomposition were a mean 219 K from the published ones (42% of the absolute temperature; +162 K with its sign), or 120 K (23%; +40 K) if their carbon can become graphite, against 85 K for guessing their median. Many of the published ones are only upper bounds, and one is disputed. On the old cases, which are no test of the changes, it grew the metal in 19 of the 24 that did (RPBE in 4, and rev-vdW-DF2 in 2 if every adsorbate crowds every other), and wrongly in 3 of the 11 that didn't. It was off by 78 K (16%; +58 K) in 18 lowest reported temperatures of growth, against 47 K for guessing, and by 267 K (50%; +255 K) in 8 of decomposition, or 126 K (24%; +37 K) with graphite, against 86 K. Temperatures outside 50 to 650 °C count as those ends, and without graphite 9 of the 15 precursors didn't decompose below 650 °C. Most of the processes that grew the metal burn the ligands of Ru, Rh or Ir, and none confirms the model's growth from a chloride, or of a silicide or an aluminide. The model also missed our pass mark on published processes for Co, Cu, Ni, Pt, W and four nitrides, with no silicide or aluminide among them. They were listed beforehand, but the model was then changed after runs on closely related cycles, and a few weren't calculated. In rev-vdW-DF2 it grew the metal in 13 of 15 that did (7 if every adsorbate crowds every other, and 4 in RPBE), though two of those were only a Cu precursor's own decomposition. The count stayed at 13 until more of nitrogen's steps were added, which made it 14, but that came after these results had been seen, so the gain is no test. It grew the metal in just 2 of 12 more that had been set aside as poorer tests. It grew a conducting nitride in 2 of 10 that did, and only from 450 °C. Of 28 that gave an oxide, another nitride or nothing, it wrongly grew the conductor in 11 (4 with that crowding), and nothing in 14. With O₂ or O₃ as the only co-reactant, all 12 processes of Co, Cu, Ni and W really gave oxides, but it gave the metal in 7. It was off by a mean 122 K (23% of the absolute temperature; +89 K with its sign) in 11 lowest reported temperatures of growth, most of all on the nitrides, against 79 K for guessing their median. In 11 temperatures of decomposition, many only bounds and none on Cu or Ni, it was off by 264 K (51%; +264 K), or 135 K (26%; +84 K) with graphite, against 66 K. Those figures count as 650 °C the 2 that didn't grow below that, and the 7 that didn't decompose (1 with graphite)."], "members": [{"member": "Mo(110)", "note": "The precursor's carbon has no sink in the model's main runs, so any that stays shuts the face, and limits the growth by assumption. A lack of deposition by the precursor alone, or a window's upper end, is therefore no sign that it's stable. In the other limit, if its carbon can also become graphite with no barrier, which may be too easy, the precursor alone first goes on depositing at 200 °C in rev-vdW-DF2. Only bare C atoms and chains become graphite, so any other fragments can jam the face, and delay that by over 100 K. Near or below the simulated amounts of C*, DFT's layers rebuild the face or react, so their saturation is unsure, and a real face may go on reacting.", "rev-vdW-DF2": 0.0, "r²SCAN+rVV10": 0.0, "optB88-vdW": 0.0, "RPBE": 0.0}, {"member": "Mo(111)", "note": "As the precursor lands, a ligand already lets go of much of its hold on the metal, so its binding includes that, and its first barriers aren't those of the whole molecule. Whether a search finds such a form is partly chance, and can make similar precursors' binding differ by over 2 eV. The precursor's carbon has no sink in the model's main runs, so any that stays shuts the face, and limits the growth by assumption. A lack of deposition by the precursor alone, or a window's upper end, is therefore no sign that it's stable. In the other limit, if its carbon can also become graphite with no barrier, which may be too easy, the precursor alone first goes on depositing at 50 °C in rev-vdW-DF2. Only bare C atoms and chains become graphite, so any other fragments can jam the face, and delay that by over 100 K.", "rev-vdW-DF2": 0.0, "r²SCAN+rVV10": 0.0, "optB88-vdW": 0.0, "RPBE": 0.0}, {"member": "Mo(321)", "note": "In the model all sites are alike, and each fragment and top has the best place that was found, so on this face every site can act as the step's edge, and the terraces have no paths of their own. As the precursor lands, a ligand already lets go of much of its hold on the metal, so its binding includes that, and its first barriers aren't those of the whole molecule. Whether a search finds such a form is partly chance, and can make similar precursors' binding differ by over 2 eV. The precursor's carbon has no sink in the model's main runs, so any that stays shuts the face, and limits the growth by assumption. A lack of deposition by the precursor alone, or a window's upper end, is therefore no sign that it's stable. Only bare C atoms and chains become graphite, so any other fragments can jam the face, and delay that by over 100 K. Near or below the simulated amounts of C*, DFT's layers rebuild the face or react, so their saturation is unsure, and a real face may go on reacting.", "rev-vdW-DF2": 0.0, "r²SCAN+rVV10": 0.0, "optB88-vdW": 0.0, "RPBE": 0.0}], "agreement": {"margin": 25.0, "all methods but RPBE": {"on_each_member's_sign": {"agree": 0, "disagree": 0, "too_close_to_tell": 3}, "on_each_pair's_order": {"agree": 0, "disagree": 0, "too_close_to_tell": 3}}, "all methods": {"on_each_member's_sign": {"agree": 0, "disagree": 0, "too_close_to_tell": 3}, "on_each_pair's_order": {"agree": 0, "disagree": 0, "too_close_to_tell": 3}}, "r²SCAN+rVV10 against rev-vdW-DF2": {"on_each_member's_sign": {"agree": 0, "disagree": 0, "too_close_to_tell": 3}, "on_each_pair's_order": {"agree": 0, "disagree": 0, "too_close_to_tell": 3}, "mean_difference": 0.0, "mean_absolute_difference_as_percent_of_the_mean_size": null, "mean_absolute_difference_in_changes_between_members_as_percent_of_their_mean_size": null}, "optB88-vdW against rev-vdW-DF2": {"on_each_member's_sign": {"agree": 0, "disagree": 0, "too_close_to_tell": 3}, "on_each_pair's_order": {"agree": 0, "disagree": 0, "too_close_to_tell": 3}, "mean_difference": 0.0, "mean_absolute_difference_as_percent_of_the_mean_size": null, "mean_absolute_difference_in_changes_between_members_as_percent_of_their_mean_size": null}, "RPBE against rev-vdW-DF2": {"on_each_member's_sign": {"agree": 0, "disagree": 0, "too_close_to_tell": 3}, "on_each_pair's_order": {"agree": 0, "disagree": 0, "too_close_to_tell": 3}, "mean_difference": 0.0, "mean_absolute_difference_as_percent_of_the_mean_size": null, "mean_absolute_difference_in_changes_between_members_as_percent_of_their_mean_size": null}}}]}